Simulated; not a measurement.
{"formula": "La3BiO3", "space_group": "C2/m", "property": "lattice thermal conductivity", "of": {"temperature_K": 300}, "method": {"name": "the phonons' Boltzmann equation with three-phonon, four-phonon and isotope scattering, and wave-like tunnelling between branches, on forces from r²SCAN", "program": "The DFT code, phono3py 4.13 and FourPhonon 1.3, with our own scripts for the force constants", "known_error": "In our test of r²SCAN near 300 K on 44 crystals that are bonded in three dimensions, it lay typically 13% above single crystals' measured values and 50% above polycrystals', and one in ten was off by a factor of 2."}, "notes": ["The crystal is taken as perfectly ordered, and any mixing of its elements on one kind of site, as in a solid solution, would usually lower the conductivity, and greatly if their masses differ widely.", "The conductivity is a mean over directions, for the perfect lattice as it is at 0 K, whether or not that survives to this temperature.", "The force constants were fitted to the forces in 100 randomly displaced supercells, with Born charges found by perturbation theory with r²SCAN.", "The strongest bonds set the cubic forces' share, which says little of a loosely held atom.", "The carriers' medians are weighted by the heat that each mode carries, and that of the free path needn't be the product of the other two. These medians follow whichever modes still carry the heat, so more scattering can raise them.", "The carriers' speed along a direction is only its part that way, and the figures that name no direction are of the mean.", "Branches are counted from the lowest at each wavevector.", "The phonons' mesh has 650 wavevectors, and a listed mode's share of the heat is that of all its equivalent wavevectors together. The modes nearest Γ also stand for the longer waves that the mesh misses, so their shares, and those of the lowest frequencies, depend on the mesh.", "Tunnelling between branches is in the conductivity, and is left out of the shares of the heat and of the medians.", "The grains' walls are taken to scatter every phonon. The values by axis within one grain have the bulk crystal's tunnelling.", "An element's sites are numbered in the order in which the structure lists them.", "Wavevectors q are in the reciprocal axes of the conventional cell.", "The vibrations are calculated without spin–orbit coupling, which can shift them with such heavy atoms.", "The remaining notes are on the crystal's structure and ground state.", "With spin–orbit coupling a gap in r²SCAN is usually too narrow, so it needn't be nearer the real one than the gap without."], "structure": {"cell": {"a": 13.943, "b": 4.163, "c": 12.409, "beta": 118.79}, "sites": [["La", "4i", 0.1207, 0, 0.4427], ["La", "4i", 0.1285, 0, 0.9021], ["La", "4i", 0.3492, 0, 0.7954], ["Bi", "4i", 0.3768, 0, 0.3171], ["O", "4i", 0.0631, 0, 0.2009], ["O", "4i", 0.3105, 0, 0.5898], ["O", "4i", 0.341, 0, 0.9888]], "relaxed_in": "r²SCAN", "starting_structure": "a guess, made by putting other elements into another crystal's structure, and relaxing or resizing it with learned potentials"}, "values": {"conductivity_W_per_m_K": 2.2, "conductivity_by_axis_W_per_m_K": {"a": 1.9, "b": 3.3, "c": 1.6}, "principal_conductivities_W_per_m_K": [1.6, 1.9, 3.3], "isotopically_pure_conductivity_W_per_m_K": 2.2, "conductivity_in_100_nm_grains_W_per_m_K": 1.6, "conductivity_by_axis_within_one_100_nm_grain_W_per_m_K": {"a": 1.3, "b": 2.4, "c": 1.2}, "frequency_below_which_heat_is_carried_in_100_nm_grains_cm-1": {"50%": 50, "90%": 150}, "percent_of_heat_by_the_lowest_three_branches_in_100_nm_grains": 55, "lattice_thermal_diffusivity_mm2_per_s": 1.3, "isochoric_heat_capacity_MJ_per_m3_K": 1.67, "heat_carriers": {"median_free_path_nm": 28, "median_speed_km_per_s": 2.0, "median_lifetime_ps": 13, "percent_of_heat_capacity_that_carries_half_the_heat": 0.85}, "heat_carriers_along_the_best_direction": {"median_speed_km_per_s": 1.6, "median_lifetime_ps": 11, "percent_of_heat_capacity_that_carries_half_the_heat": 0.78}, "heat_carriers_along_the_worst_direction": {"median_speed_km_per_s": 1.3, "median_lifetime_ps": 15, "percent_of_heat_capacity_that_carries_half_the_heat": 0.39}, "frequency_below_which_heat_is_carried_cm-1": {"50%": 38, "90%": 119}, "percent_of_heat_by_frequency_cm-1": {"0 to 20": 16, "20 to 40": 36, "40 to 60": 21, "60 to 80": 9, "80 to 100": 5, "100 to 120": 3, "120 to 140": 2, "140 to 160": 2, "160 to 180": 1, "over 180": 5}, "percent_of_heat_by_branch": {"1": 22, "2": 24, "3": 21, "4": 6, "5": 4, "6": 2, "7 to 42": 22}, "modes_that_carry_the_most_heat": [{"branch": 3, "at": "q = (0, 1/13, 0)", "equivalent_wavevectors": 2, "frequency_cm-1": 29, "speed_km_per_s": 4.5, "lifetime_ps": 48, "percent_of_heat": 4.0}, {"branch": 3, "at": "q = (1/5, 1/13, 0)", "equivalent_wavevectors": 4, "frequency_cm-1": 36, "speed_km_per_s": 4.2, "lifetime_ps": 26, "percent_of_heat": 2.9}, {"branch": 1, "at": "q = (1/5, 1/13, −1/5)", "equivalent_wavevectors": 4, "frequency_cm-1": 18, "speed_km_per_s": 2.1, "lifetime_ps": 90, "percent_of_heat": 2.4}, {"branch": 3, "at": "q = (1/5, 0, −1/5)", "equivalent_wavevectors": 2, "frequency_cm-1": 24, "speed_km_per_s": 4.0, "lifetime_ps": 43, "percent_of_heat": 2.4}, {"branch": 3, "at": "q = (1/5, 1/13, −1/5)", "equivalent_wavevectors": 4, "frequency_cm-1": 37, "speed_km_per_s": 4.1, "lifetime_ps": 19, "percent_of_heat": 2.1}, {"branch": 3, "at": "q = (1/5, 0, 0)", "equivalent_wavevectors": 2, "frequency_cm-1": 22, "speed_km_per_s": 4.0, "lifetime_ps": 34, "percent_of_heat": 1.8}, {"branch": 2, "at": "q = (0, 1/13, 0)", "equivalent_wavevectors": 2, "frequency_cm-1": 15, "speed_km_per_s": 2.4, "lifetime_ps": 76, "percent_of_heat": 1.8}, {"branch": 3, "at": "q = (0, 1/13, 1/5)", "equivalent_wavevectors": 4, "frequency_cm-1": 38, "speed_km_per_s": 3.9, "lifetime_ps": 17, "percent_of_heat": 1.6}], "heat_capacity_weighted_anharmonic_linewidth_percent_of_frequency": 3.5, "cubic_forces_at_classical_thermal_displacements_percent_of_harmonic": 16, "four_phonon_percent_of_heat_carrying_phonons_scattering": 6, "tunnelling_percent_of_conductivity": 9}, "ground_state": {"method": "r²SCAN", "program": "dft", "energy_above_hull_meV_per_atom": 0, "magnetic_order": "none"}, "notes_on_the_results": {"notes": ["The direction of the lowest principal value lies 2° from the normal to a and b.", "The conductivity would be 6% higher without four-phonon scattering, and 1% lower in the relaxation-time approximation.", "Our own correction for the longest sound waves, which phono3py's mesh samples poorly, gives 12% of the conductivity.", "Tunnelling isn't calculated again for the mean values without four-phonon scattering, with one isotope of each element and in grains, but is held at 0.21 W/(m K).", "By the fitted force constants, the lowest optical mode at Γ is 45 cm⁻¹, moving the atoms mostly along a, with 57% of its kinetic energy on La (33% on La3 and 22% on La2) and 40% on Bi; and the lowest mode of the waves that double the cell, at q = (0, 0, 1/2), is 28 cm⁻¹, moving the atoms mostly along a, with 51% of its kinetic energy on La (25% on La1 and 19% on La3) and 44% on Bi. Under 40 cm⁻¹ the fit can be off by tens of cm⁻¹, and can hide a weak instability.", "A separate calculation of its harmonic spectrum, by frozen waves, found no imaginary mode at its own wavevectors.", "The remaining notes are on the crystal's structure and ground state.", "At its size, the gap in r²SCAN is typically 20 to 40% too narrow, by our tests, and can be under half the real one."]}, "run_times": {"this_property": ["Drawing of randomly displaced supercells: 2 s on 4 vCPUs (AMD EPYC).", "r²SCAN single point, 104 runs: from 8 s (42 atoms, 2×2×2 k-mesh) to 62 s (70 atoms, 16 k-points) on 16 vCPUs, summing to 42 min.", "r²SCAN DFPT permittivity and Born charges with their ground state (14 atoms, 80 k-points, 405-point k-mesh for the density and further k-points of its own for the field's response): 4.6 min on 16 vCPUs (AMD EPYC).", "phono3py and FourPhonon, phonon Boltzmann transport with three-phonon scattering and randomly sampled four-phonon processes, after a fit of force constants to given forces (14 atoms, 650 three-phonon q-points): 6.7 min on 16 vCPUs (AMD EPYC).", "Together these used 14 vCPU-hours."]}}